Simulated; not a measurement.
{"material": "R-3m Sb(0001) on Pnma Sn₂S₃(001)", "family": "metals on semiconductors and insulators", "design": {"substrate": "Sn2S3", "film": "Sb", "fit": 1}, "method": "One abrupt interface between two stoichiometric slabs in vacuum, at 0 K, with the film strained to the substrate. Indices are on the axes of each space group's standard setting. Each crystal was relaxed beforehand in r²SCAN+rVV10 in VASP. The learned potential PET-MAD ranked its faces and endings, and with D3 chose the arrangement, and but for magnetic metals and some other magnets set the film's thinning and inner displacements and each slab's far face, which DFT holds as they are. r²SCAN+rVV10 in our DFT code (PAW, 480 eV, dipole correction) relaxed up to 6 Å on each side of the interface, and the same atoms of each slab alone, for up to three pairs of endings. The values are those of the pair with the highest work of separation less the cost of its two cuts, which is the potential's less what the bare slabs gain in DFT. Band edges are those of the unstrained bulk crystals in HSE06, plus any spin–orbit shift from r²SCAN in VASP, lined up by the atoms' potentials in each slab's middle, and followed to the interface along any field there.", "check_against_measurements": {"summary": "The barriers were compared with published measurements on 249 pairs, whatever face was measured and with a pair's two barriers related by its measured gap, and were 0.45 eV off for electrons and 0.53 for holes (root mean square), with the largest misses on wide gaps. Their differences between two substrates under one metal beat predicting none, though for electrons only narrowly without the gaps of over 5 eV, but those between two metals on one substrate didn't: they were 0.44 eV off against 0.38, though 70% of those measured at 0.2 eV or more had the right sign. The works were compared with those of 62 pairs, mostly from liquid drops on ceramics or glass and then raised by 28% (the median by which the solid metals' calculated surface energies exceed their liquids' measured surface tensions), and were 0.76 J/m² too high on average, most of all on nitrides, SiC and diamond, and their differences were worse than predicting none (1.04 against 0.54 J/m²). The dipole is unchecked. Where two metals' barriers were calculated to differ by 0.65 eV or more, the measured difference was typically a third of that, so a ranking of metals is the calculation's, and may not hold in real contacts. The 25 electron barriers that were calculated at 0.6 eV or less, with 1.5 eV or more for holes, were 0.5 eV too low on average. About a fifth of the library was added after this comparison: most of its magnets, ordered alloys and semimetals, every crystal of over 24 atoms, and those with Pr, Nd or a noble gas. Eleven electron barriers with those metals, seven of them Cr's, were then 0.77 eV off, or 0.43 without Cr on BN, which was 2.2 eV too low. Three more were stopped unfinished.", "properties": {"electron barrier": {"bar": "missed, with an error in a change of substrate of 0.63 eV, against a bar of 0.40 and 1.31 for predicting no change", "least_change_taken_as_resolved": "0.65 eV"}, "hole barrier": {"bar": "missed, with an error in a change of substrate of 0.80 eV, against a bar of 0.40 and 1.71 for predicting no change", "least_change_taken_as_resolved": "0.8 eV"}}, "failed": {"a barrier's change between two metals on one substrate": "an error of 0.44 eV, against a bar of 0.40 and 0.38 for predicting no change", "work of separation": "an error in a change of 1.04 J/m², against a bar of 0.45 and 0.54 for predicting no change"}}, "known_limit": "Against measurements of liquid metals on crystals with a gap, this method's works of separation did worse than predicting no change. They are those of ideal, clean faces, and can be many times the measured ones, above all on diamond, SiC and nitrides.", "warnings": ["Nothing tests how far the two crystals would react in time, or whether this interface could be grown. Other faces, endings or oxygen contents can give very different values."], "caution": "Some of these results are doubtful; see the notes after them.", "substrate": {"formula": "Sn2S3", "space_group": "Pnma", "lattice_lengths_A": [8.954, 3.755, 14.103], "face": "(001)", "cells_in_the_ending": 1, "outer_planes_before_relaxing": "S, Sn at 0.6 Å, S at 1.5 Å, Sn at 2.3 Å", "on_the_relaxed_bare_face": "each element's outermost atom lies at a depth of 0.0 Å for S and 0.7 Å for Sn", "hse06_gap_eV": 1.22, "r2scan_rvv10_gap_without_spin_orbit_coupling_eV": 0.81, "spin_orbit_coupling_included": true, "bare_ionisation_energy_eV": 5.61, "bare_electron_affinity_eV": 4.39}, "film": {"formula": "Sb", "space_group": "R-3m", "lattice_lengths_A": [4.33, 4.33, 11.337], "face": "(0001)", "cells_in_the_ending": 1, "outer_planes_before_relaxing": "Sb, Sb at 1.5 Å", "note": "The lattice lengths are the unstrained crystal's, and the bare levels the strained film's.", "bare_work_function_eV": 4.45}, "fit": "4 cells of Sb(0001) on 2 of Sn₂S₃(001), with [10-10] along [010], in 67.3 Å² and 112 atoms; the film is strained by +3.4% and +0.1% in the plane and −2.4% along its normal", "values": {"electron_barrier_eV": 0.3, "hole_barrier_eV": 0.92, "work_of_separation_J_per_m2": 0.26, "shortest_distance_across_A": 3.41, "interface_dipole_eV": -0.24}, "standard_errors": {}, "definitions": {"electron_barrier_eV": "The substrate's conduction edge less the Fermi level.", "hole_barrier_eV": "The Fermi level less the substrate's valence edge.", "work_of_separation_J_per_m2": "The energy to part the interface into two relaxed slabs, with the film still strained.", "shortest_distance_across_A": "The shortest distance between an atom of the substrate and one of the film.", "interface_dipole_eV": "How far joining raises the film's levels against the substrate's, from where a common vacuum level puts them."}, "search": ["the learned potential PET-MAD, with D3's dispersion, relaxed 32 placings, and has a work of separation of 0.32 J/m² for this one", "Sn₂S₃ ends, before relaxing and in one cell of its face, in S, Sn at 0.6 Å, S at 1.5 Å, Sn at 2.3 Å", "Sb ends, before relaxing and in one cell of its face, in Sb, Sb at 1.5 Å"], "other_endings": [], "bonding": "shortest distance across 3.41 Å (Sb–Sn, the film's atom first); contacts within 1.17 times their covalent radii and 0.7 Å of both atoms' shortest: none", "structure": {"cell_A": [[7.51, 0.0, 0.0], [0.0, 8.954, 0.0], [0.0, 0.0, 56.0]], "symbols": "S Sn S Sn S S Sn S Sn S S Sn S Sn S S Sn S Sn S S Sn S Sn S S Sn S Sn S S Sn S Sn S S Sn S Sn S S Sn S Sn S S Sn S Sn S S Sn S Sn S S Sn S Sn S S Sn S Sn S S Sn S Sn S S Sn S Sn S S Sn S Sn S Sb Sb Sb Sb Sb Sb Sb Sb Sb Sb Sb Sb Sb Sb Sb Sb Sb Sb Sb Sb Sb Sb Sb Sb Sb Sb Sb Sb Sb Sb Sb Sb", "substrate_atoms": 80, "positions_from_the_learned_potential_A": [[2.81, 7.04, 6.83], [0.94, 8.74, 7.54], [0.93, 4.22, 8.3], [2.81, 5.85, 9.03], [2.81, 1.44, 9.81], [0.94, 7.45, 9.83], [0.94, 3.03, 10.56], [2.82, 4.66, 11.32], [2.82, 0.17, 12.2], [0.94, 1.92, 12.82], [0.94, 6.39, 13.89], [2.82, 4.65, 14.51], [2.82, 0.18, 15.38], [0.94, 7.49, 16.15], [0.94, 3.02, 16.83], [2.82, 5.93, 16.94], [2.82, 1.46, 17.61], [0.94, 8.78, 18.38], [0.94, 4.31, 19.26], [2.82, 2.56, 19.87], [2.82, 7.04, 20.94], [0.94, 8.78, 21.56], [0.94, 4.3, 22.43], [2.82, 5.94, 23.2], [2.82, 1.45, 23.88], [0.94, 7.5, 23.99], [0.94, 3.01, 24.67], [2.82, 4.65, 25.44], [2.82, 0.17, 26.31], [0.94, 1.92, 26.93], [0.94, 6.39, 27.99], [2.82, 4.65, 28.61], [2.82, 0.18, 29.49], [0.94, 7.51, 30.25], [0.94, 2.98, 30.94], [2.81, 5.93, 31.03], [2.82, 1.38, 31.75], [0.93, 8.73, 32.53], [0.95, 4.35, 33.22], [2.82, 2.64, 33.93], [6.57, 7.04, 6.83], [4.69, 8.74, 7.54], [4.69, 4.22, 8.3], [6.57, 5.85, 9.03], [6.57, 1.44, 9.81], [4.69, 7.45, 9.83], [4.69, 3.03, 10.56], [6.57, 4.66, 11.32], [6.57, 0.17, 12.2], [4.69, 1.92, 12.82], [4.69, 6.39, 13.89], [6.57, 4.65, 14.51], [6.57, 0.18, 15.38], [4.69, 7.49, 16.15], [4.69, 3.02, 16.83], [6.57, 5.93, 16.94], [6.57, 1.46, 17.61], [4.69, 8.78, 18.38], [4.69, 4.31, 19.26], [6.57, 2.56, 19.87], [6.57, 7.04, 20.94], [4.69, 8.78, 21.56], [4.69, 4.3, 22.43], [6.57, 5.94, 23.2], [6.57, 1.45, 23.88], [4.69, 7.5, 23.99], [4.69, 3.01, 24.67], [6.57, 4.65, 25.44], [6.57, 0.17, 26.31], [4.69, 1.92, 26.93], [4.69, 6.39, 27.99], [6.57, 4.65, 28.61], [6.57, 0.18, 29.49], [4.69, 7.51, 30.26], [4.7, 2.96, 30.9], [6.57, 5.93, 31.03], [6.57, 1.39, 31.75], [4.7, 8.73, 32.53], [4.69, 4.37, 33.14], [6.56, 2.68, 33.93], [3.69, 3.62, 49.17], [4.93, 5.86, 47.71], [6.14, 3.63, 45.41], [7.37, 5.86, 43.96], [4.88, 5.86, 41.75], [6.1, 3.62, 40.3], [3.6, 3.62, 38.02], [4.8, 5.86, 36.55], [3.69, 8.1, 49.17], [4.93, 1.39, 47.71], [6.14, 8.1, 45.41], [7.37, 1.39, 43.96], [4.88, 1.39, 41.75], [6.11, 8.1, 40.29], [3.54, 8.11, 38.0], [4.8, 1.36, 36.5], [7.45, 5.86, 49.17], [1.17, 8.1, 47.71], [2.38, 5.86, 45.41], [3.61, 8.1, 43.96], [1.12, 8.1, 41.75], [2.35, 5.86, 40.29], [7.31, 5.91, 38.05], [1.03, 8.11, 36.51], [7.45, 1.39, 49.17], [1.17, 3.63, 47.71], [2.38, 1.39, 45.41], [3.61, 3.62, 43.96], [1.12, 3.63, 41.75], [2.35, 1.38, 40.29], [7.31, 1.37, 38.0], [1.04, 3.68, 36.63]], "relaxed_positions_A": [[2.81, 7.04, 6.83], [0.94, 8.74, 7.54], [0.93, 4.22, 8.3], [2.81, 5.85, 9.03], [2.81, 1.44, 9.81], [0.94, 7.45, 9.83], [0.94, 3.03, 10.56], [2.82, 4.66, 11.32], [2.82, 0.17, 12.2], [0.94, 1.92, 12.82], [0.94, 6.39, 13.89], [2.82, 4.65, 14.51], [2.82, 0.18, 15.38], [0.94, 7.49, 16.15], [0.94, 3.02, 16.83], [2.82, 5.93, 16.94], [2.82, 1.46, 17.61], [0.94, 8.78, 18.38], [0.94, 4.31, 19.26], [2.82, 2.56, 19.87], [2.82, 7.04, 20.94], [0.94, 8.78, 21.56], [0.94, 4.3, 22.43], [2.82, 5.94, 23.2], [2.82, 1.45, 23.88], [0.94, 7.5, 23.99], [0.94, 3.01, 24.67], [2.82, 4.65, 25.44], [2.82, 0.17, 26.31], [0.94, 1.92, 26.93], [0.94, 6.39, 27.99], [2.82, 4.65, 28.61], [2.82, 0.17, 29.47], [0.94, 7.5, 30.25], [0.94, 2.99, 30.93], [2.82, 5.93, 31.03], [2.81, 1.4, 31.72], [0.94, 8.73, 32.5], [0.95, 4.32, 33.31], [2.82, 2.59, 33.93], [6.57, 7.04, 6.83], [4.69, 8.74, 7.54], [4.69, 4.22, 8.3], [6.57, 5.85, 9.03], [6.57, 1.44, 9.81], [4.69, 7.45, 9.83], [4.69, 3.03, 10.56], [6.57, 4.66, 11.32], [6.57, 0.17, 12.2], [4.69, 1.92, 12.82], [4.69, 6.39, 13.89], [6.57, 4.65, 14.51], [6.57, 0.18, 15.38], [4.69, 7.49, 16.15], [4.69, 3.02, 16.83], [6.57, 5.93, 16.94], [6.57, 1.46, 17.61], [4.69, 8.78, 18.38], [4.69, 4.31, 19.26], [6.57, 2.56, 19.87], [6.57, 7.04, 20.94], [4.69, 8.78, 21.56], [4.69, 4.3, 22.43], [6.57, 5.94, 23.2], [6.57, 1.45, 23.88], [4.69, 7.5, 23.99], [4.69, 3.01, 24.67], [6.57, 4.65, 25.44], [6.57, 0.17, 26.31], [4.69, 1.92, 26.93], [4.69, 6.39, 27.99], [6.57, 4.65, 28.61], [6.57, 0.17, 29.47], [4.7, 7.5, 30.26], [4.69, 2.97, 30.89], [6.57, 5.92, 31.03], [6.58, 1.41, 31.73], [4.7, 8.73, 32.5], [4.69, 4.33, 33.19], [6.57, 2.63, 33.93], [3.7, 3.62, 49.23], [4.94, 5.86, 47.76], [6.15, 3.63, 45.47], [7.37, 5.86, 44.01], [4.89, 5.86, 41.81], [6.11, 3.63, 40.33], [3.6, 3.61, 38.07], [4.8, 5.86, 36.58], [3.7, 8.1, 49.23], [4.94, 1.39, 47.76], [6.15, 8.1, 45.47], [7.37, 1.39, 44.01], [4.89, 1.39, 41.81], [6.11, 8.11, 40.33], [3.53, 8.09, 38.08], [4.78, 1.33, 36.56], [7.46, 5.86, 49.23], [1.18, 8.1, 47.76], [2.39, 5.86, 45.47], [3.62, 8.1, 44.01], [1.13, 8.1, 41.81], [2.36, 5.86, 40.32], [7.31, 5.92, 38.11], [1.03, 8.11, 36.54], [7.46, 1.39, 49.23], [1.18, 3.63, 47.76], [2.39, 1.39, 45.47], [3.62, 3.62, 44.01], [1.13, 3.63, 41.81], [2.36, 1.38, 40.32], [7.31, 1.36, 38.06], [1.03, 3.69, 36.66]], "largest_force_eV_per_A": 0.013}, "notes_on_the_results": {"warnings": ["Sb has few states at its Fermi level, which its faces, strain or doping can therefore move, and it's calculated without spin–orbit coupling."]}, "run_times": ["structure search with the learned potential PET-MAD and D3 (112 atoms): 238 s on 16 vCPUs (AMD EPYC).", "r²SCAN+rVV10 potentials and edges of a bulk crystal in our DFT code (20 atoms): 20 s on 16 vCPUs (AMD EPYC).", "HSE06 band edges of a bulk crystal in our DFT code (20 atoms): 7 s on 60 vCPUs (AMD EPYC).", "r²SCAN+rVV10 relaxation of a slab in our DFT code, 3 runs (32 to 112 atoms): 22 to 192 s each on 16 vCPUs (AMD EPYC).", "r²SCAN+rVV10 single point of a slab in our DFT code, 2 runs (80 to 112 atoms): 223 to 1,068 s each on 60 vCPUs (Intel Xeon).", "r²SCAN+rVV10 single point of a slab in our DFT code (32 atoms): 47 s on 16 vCPUs (AMD EPYC)."]}